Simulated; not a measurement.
{"series": "The slip by 1/3[-1 1 0 0] on (0 0 0 1), in the glide set in 4H-SiC, by normal strain", "what_changes": "the normal strain", "about": "These values are gathered from the members' own records, and the series may have further members that aren't given here. A pair of members is compared in the methods that have both. The methods disagree on it if two put it in opposite orders, each by more than any stated margin, and it's otherwise too close to tell if one is within that margin. Signs are counted likewise. A percentage is null where the mean size is within the margin. Agreement between methods doesn't show that they're right.", "quantities": [{"quantity": "the highest energy on the straight path, in mJ/m²", "methods_and_checks": [{"for": ["−3% of normal strain", "+3% of normal strain"], "about": "r²SCAN relaxed a member in our DFT code, with plane waves and PAW, and any other functional is a single point on that structure, scaled to its own volume but for HSE06 and TASK. The strain lies along the normal, with the plane's lattice held. Every functional's energy is at r²SCAN's constant normal stress, and counts the work done against that, which is most of the strain's effect, so their agreement on it says little. The energy of slip hasn't been checked against measurements. The effect of strain or of carriers hasn't been checked against measurements."}, {"for": ["none"], "about": "r²SCAN relaxed a member in our DFT code, with plane waves and PAW, and any other functional is a single point on that structure, scaled to its own volume but for HSE06 and TASK. The energy of slip hasn't been checked against measurements."}], "members": [{"member": "−3% of normal strain", "r2SCAN": 3340.0, "HSE06": 3411.0, "PBEsol": 3244.0, "LDA": 3339.0}, {"member": "none", "r2SCAN": 3120.0, "HSE06": 3187.0, "PBEsol": 3001.0, "LDA": 3097.0}, {"member": "+3% of normal strain", "r2SCAN": 2943.0, "HSE06": 3007.0, "PBEsol": 2798.0, "LDA": 2893.0, "r2SCAN in VASP": 2954.0}], "agreement": {"margin": 5.0, "all methods": {"on_each_member's_sign": {"agree": 3, "disagree": 0}, "on_each_pair's_order": {"agree": 3, "disagree": 0}}, "HSE06 against r2SCAN": {"on_each_member's_sign": {"agree": 3, "disagree": 0}, "on_each_pair's_order": {"agree": 3, "disagree": 0}, "mean_difference": 67.3, "mean_absolute_difference_as_percent_of_the_mean_size": 2.1, "mean_absolute_difference_in_changes_between_members_as_percent_of_their_mean_size": 1.8}, "PBEsol against r2SCAN": {"on_each_member's_sign": {"agree": 3, "disagree": 0}, "on_each_pair's_order": {"agree": 3, "disagree": 0}, "mean_difference": -120.0, "mean_absolute_difference_as_percent_of_the_mean_size": 3.8, "mean_absolute_difference_in_changes_between_members_as_percent_of_their_mean_size": 12.3}, "LDA against r2SCAN": {"on_each_member's_sign": {"agree": 3, "disagree": 0}, "on_each_pair's_order": {"agree": 3, "disagree": 0}, "mean_difference": -24.7, "mean_absolute_difference_as_percent_of_the_mean_size": 0.8, "mean_absolute_difference_in_changes_between_members_as_percent_of_their_mean_size": 12.3}}}]}